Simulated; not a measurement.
{"formula": "CuMnTe4", "space_group": "P2_1/c", "property": "orbital make-up of the electronic states", "method": {"name": "r²SCAN+rVV10, with Löwdin's projections of the states", "program": "our DFT code", "known_error": "In our tests on 61 crystals, our DFT code and VASP agreed within 0.05 eV on a centre and 1 point on a share nine times in ten, but another choice of orbitals often changes a share by 10 to 60% of itself, and typically moves a centre by 0.1 eV, or by 0.3 for an early metal's d and 0.7 for a metal's p."}, "notes": ["Our DFT code projects the states on free atoms' orbitals, made orthogonal by Löwdin's method, and our own script averages over energy, so counts and shares are approximate.", "A shell's centre is the mean energy of the middle 80% of its filled states, over all its element's atoms, and its marks are the means around their 10% and 90% points. Its count includes its share of the bonds, so a formally empty shell has one too.", "Energies are from the Fermi level, and states are counted down to −12 eV, or −17 for Te 5s and Te 5p. A shell may have gaps between its marks, so its centre is a mean and needn't be a level. Weight in a distant band can pull a mark far out, and the centre too.", "Densities of states are of both spins, and are converged to about 5%, except beside narrow peaks and in dips. Those at the Fermi level are averaged over about 0.1 eV, so beside a steep edge they take in its tail.", "The rest of the states lies in shells that aren't named, such as most elements' outer s, or in no orbital, as between the atoms. Most metals' empty p shells aren't projected on, so their neighbours' counts and shares take in part of that weight.", "These states are calculated without spin–orbit coupling, which would split Te 5p.", "The remaining notes are on the crystal's structure and ground state.", "r²SCAN+rVV10 can give a metal moments that are too large, or that the real one lacks, and can choose the wrong order."], "structure": {"cell": {"a": 6.718, "b": 6.733, "c": 6.735, "beta": 89.88}, "sites": [["Cu", "2a", 0, 0, 0], ["Mn", "2d", 0.5, 0, 0.5], ["Te", "4e", 0.1144, 0.1215, 0.6214], ["Te", "4e", 0.3739, 0.6163, 0.6155]], "relaxed_in": "r²SCAN+rVV10", "starting_structure": "a guess, made by putting other elements into another crystal's structure, and relaxing or resizing it with learned potentials"}, "values": {"filled_shells": {"Cu 3d": {"electrons_per_atom": 9.7, "centre_eV": -2.69, "lower_mark_eV": -3.6, "upper_mark_eV": -1.5}, "Mn 3d": {"electrons_per_atom": 5.4, "centre_eV": -3.55, "lower_mark_eV": -4.6, "upper_mark_eV": -1.7}, "Te 5s": {"electrons_per_atom": 1.9, "centre_eV": -11.67, "lower_mark_eV": -13.2, "upper_mark_eV": -7.7}, "Te 5p": {"electrons_per_atom": 4.4, "centre_eV": -3.39, "lower_mark_eV": -5.9, "upper_mark_eV": -0.8}}, "states_at_the_fermi_level_per_eV_per_atom": 0.33, "mean_states_per_eV_per_atom_in_ranges_from_the_fermi_level": {"−1.5 to 0 eV": 0.52, "−0.3 to 0 eV": 0.44, "0 to 0.3 eV": 0.29, "0 to 1.5 eV": 0.44}, "shares_at_the_fermi_level_percent": {"Te 5p": 71, "Cu 3d": 14, "Mn 3d": 9, "Te 5s": 1, "the rest": 4}, "states_at_the_fermi_level_per_eV_per_atom_of_its_element": {"Cu 3d": 0.28, "Mn 3d": 0.18, "Te 5s": 0.007, "Te 5p": 0.36}}, "ground_state": {"method": "r²SCAN+rVV10", "program": "our DFT code", "energy_above_hull_meV_per_atom": 21, "magnetic_order": "ferromagnetic"}, "notes_on_the_results": {"notes": ["Within 1.5 eV of the Fermi level the density of states, per eV and atom and averaged over about 0.1 eV, is highest (0.92) at the upper end of that range. Within 1.5 eV of the Fermi level it is lowest (0.25) at +0.40 eV."]}, "run_times": {"this_property": ["Our DFT code, r²SCAN+rVV10 single point with density of states (12 atoms, 6×6×6 k-mesh, 10×10×10 k-mesh for the density of states, spin-polarised): 97 s on 16 vCPUs (AMD EPYC)."]}}